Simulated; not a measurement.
{"material": "Pna2₁ MgGeN₂(010) on Cm AlGa₃N₄(010) [wurtzite (11-20)]", "family": "junctions of semiconductors and insulators", "design": {"substrate": "AlGa3N4", "film": "MgGeN2", "fit": 1}, "method": "One abrupt interface between two stoichiometric slabs in vacuum, at 0 K, with the film strained to the substrate. Indices are on the axes of each space group's standard setting. Each crystal was relaxed beforehand in r²SCAN+rVV10 in VASP. The learned potential PET-MAD ranked its faces and endings, and with D3 chose the arrangement, and but for magnetic metals and some other magnets set the film's thinning and inner displacements and each slab's far face, which DFT holds as they are. r²SCAN+rVV10 in our DFT code (PAW, 480 eV, dipole correction) relaxed up to 6 Å on each side of the interface, and the same atoms of each slab alone, for up to three pairs of endings. The values are those of the pair with the highest work of separation less the cost of its two cuts, which is the potential's less what the bare slabs gain in DFT. Band edges are those of the unstrained bulk crystals in HSE06, plus any spin–orbit shift from r²SCAN in VASP, lined up by the atoms' potentials in each slab's middle, and followed to the interface along any field there.", "check_against_measurements": {"summary": "The valence offsets were compared with published measurements on 103 pairs, whatever face was measured, and the conduction offsets on 40, many of them derived from measured gaps. They were 0.91 and 0.93 eV off (root mean square). Half of the valence offsets were within 0.38 eV, but 19 missed by over 1 eV, and the worst by 3.9 eV. Sorted afterwards, those with a face that is said to be made neutral by a partly filled plane, or with a warning of a field, did no better than predicting no change, and those with a gap of over 6 eV were about 1.2 eV off. The work and the dipole are unchecked. About a fifth of the library was added after this comparison: most of its magnets, ordered alloys and semimetals, every crystal of over 24 atoms, and those with Pr, Nd or a noble gas.", "properties": {"valence offset": {"bar": "missed, with a mean error in a change of 0.92 eV, against a bar of 0.35 and 1.76 for predicting no change", "least_change_taken_as_resolved": "0.95 eV"}, "conduction offset": {"bar": "missed, with a mean error in a change of 0.70 eV, against a bar of 0.35 and 1.42 for predicting no change", "least_change_taken_as_resolved": "0.95 eV"}}}, "known_limit": "Our DFT code often warns that a k-mesh, which is shifted off Γ, lacks the crystal's symmetry. For 107 bulk crystals with that warning, the HSE06 gaps were within 0.1 eV of VASP's. Its effect on the slabs is untested.", "warnings": ["AlGa₃N₄ is a small ordered cell, which stands for a crystal whose mixed atoms are usually disordered. Its gap and band edges may differ from a random one's by a few tenths of an eV.", "Nothing tests how far the two crystals would react in time, or whether this interface could be grown. Other faces, endings or oxygen contents can give very different values."], "substrate": {"formula": "AlGa3N4", "space_group": "Cm", "lattice_lengths_A": [11.642, 3.161, 5.475], "face": "(010)", "cells_in_the_ending": 1, "outer_planes_before_relaxing": "AlGa₃N₄, AlGa₃N₄ at 1.6 Å", "on_the_relaxed_bare_face": "each element's outermost atom lies at a depth of 0.0 Å for N, 0.2 Å for Ga and 0.3 Å for Al", "hse06_gap_eV": 3.73, "r2scan_rvv10_gap_without_spin_orbit_coupling_eV": 2.87, "spin_orbit_coupling_included": true, "bare_ionisation_energy_eV": 6.68, "bare_electron_affinity_eV": 2.95}, "film": {"formula": "MgGeN2", "space_group": "Pna2_1", "lattice_lengths_A": [5.491, 6.593, 5.162], "face": "(010)", "cells_in_the_ending": 1, "outer_planes_before_relaxing": "MgGeN₂, MgGeN₂ at 1.8 Å", "on_the_relaxed_bare_face": "each element's outermost atom lies at a depth of 0.0 Å for N, 0.2 Å for Mg and 0.4 Å for Ge", "note": "The lattice lengths are the unstrained crystal's, and the bare levels the strained film's.", "hse06_gap_eV": 4.17, "r2scan_rvv10_gap_without_spin_orbit_coupling_eV": 3.33, "spin_orbit_coupling_included": true, "bare_ionisation_energy_eV": 6.52, "bare_electron_affinity_eV": 2.35}, "fit": "2 cells of MgGeN₂(010) on 1 of AlGa₃N₄(010), with [100] along [001], in 56.3 Å² and 192 atoms; the film is strained by −0.3% and −0.5% in the plane and +0.4% along its normal", "values": {"valence_offset_eV": -0.49, "conduction_offset_eV": -0.05, "work_of_separation_J_per_m2": 4.23, "shortest_distance_across_A": 1.89, "interface_dipole_eV": -0.65, "alignment": "between types I and II, as the two conduction edges are nearly level"}, "standard_errors": {"work_of_separation_J_per_m2": 0.03, "valence_offset_eV": 0.01, "conduction_offset_eV": 0.01, "interface_dipole_eV": 0.01, "shortest_distance_across_A": 0.02}, "definitions": {"valence_offset_eV": "The film's valence edge less the substrate's.", "conduction_offset_eV": "The film's conduction edge less the substrate's.", "work_of_separation_J_per_m2": "The energy to part the interface into two relaxed slabs, with the film still strained.", "shortest_distance_across_A": "The shortest distance between an atom of the substrate and one of the film.", "interface_dipole_eV": "How far joining raises the film's levels against the substrate's, from where a common vacuum level puts them.", "standard_errors": "Rough allowances for tied endings, a field in a slab, charge in r²SCAN's bands or a semimetal's gap on the k-mesh. They aren't statistical, and leave out the method's own error."}, "search": ["the learned potential PET-MAD, with D3's dispersion, relaxed 64 placings of 2 pairs of endings, and has a work of separation of 4.23 J/m² for this one", "AlGa₃N₄ ends, before relaxing and in one cell of its face, in AlGa₃N₄, AlGa₃N₄ at 1.6 Å", "MgGeN₂ ends, before relaxing and in one cell of its face, in MgGeN₂, MgGeN₂ at 1.8 Å", "AlGa₃N₄'s indices are on its ordered cell's axes, and its (010) is the (11-20) face of its parent wurtzite"], "other_endings": ["in the same DFT with MgGeN₂ ending in another arrangement of the same planes, which ranks 0.03 J/m² behind: valence offset −0.47 eV, conduction offset −0.04 eV, dipole −0.67 eV and work of separation 4.29 J/m², with a bare ionisation energy of 6.49 eV for MgGeN₂ and N–Al nearest across (its joined cell's furthest atom, of N, moved 0.14 Å)", "another pair of endings ties with the first, in this ranking or in the potential's alone, so its values could have come first"], "bonding": "shortest distance across 1.89 Å (Ge–N, the film's atom first); contacts within 1.17 times their covalent radii and 0.7 Å of both atoms' shortest: Ge–N 3.6 per nm² at 1.89 Å, N–Ga 5.3 per nm² at 1.91–1.98 Å, N–Al 1.8 per nm² at 1.93 Å, Mg–N 3.6 per nm² at 2.02–2.03 Å", "structure": {"cell_A": [[5.475, 0.0, 0.0], [0.001, 10.274, 0.0], [0.0, 0.0, 50.4]], "symbols": "Ga Ga Ga Al N N N N Ga Ga Ga Al N N N N Ga Ga Ga Al N N N N Ga Ga Ga Al N N N N Ga Ga Ga Al N N N N Ga Ga Ga Al N N N N Ga Ga Ga Al N N N N Ga Ga Ga Al N N N N Ga Ga Ga Al N N N N Ga Ga Ga Al N N N N Ga Ga Ga Al N N N N Ga Ga Ga Al N N N N N Ge Mg N N Mg Ge N N Ge Mg N N Mg Ge N N Ge Mg N N Mg Ge N N Ge Mg N N Mg Ge N N Ge Mg N N Mg Ge N N Ge Mg N N Mg Ge N N Ge Mg N N Mg Ge N N Ge Mg N N Mg Ge N N Ge Mg N N Mg Ge N N Ge Mg N N Mg Ge N N Ge Mg N N Mg Ge N N Ge Mg N N Mg Ge N", "substrate_atoms": 96, "positions_from_the_learned_potential_A": [[2.54, 5.03, 6.79], [1.08, 2.45, 6.81], [2.56, 10.17, 6.79], [1.09, 7.61, 6.82], [2.76, 3.22, 6.65], [0.88, 0.65, 6.54], [2.71, 8.36, 6.6], [0.9, 5.85, 6.58], [5.45, 0.0, 8.11], [3.67, 7.72, 8.12], [5.46, 5.15, 8.11], [3.66, 2.59, 8.14], [0.04, 8.32, 8.17], [3.65, 5.78, 8.15], [5.44, 3.2, 8.16], [3.65, 0.69, 8.15], [2.73, 5.14, 9.76], [0.92, 2.58, 9.77], [2.74, 0.01, 9.77], [0.92, 7.72, 9.77], [2.78, 3.17, 9.75], [0.9, 0.63, 9.73], [2.71, 8.34, 9.74], [0.91, 5.81, 9.73], [5.48, 10.27, 11.32], [3.65, 7.72, 11.32], [0.01, 5.16, 11.32], [3.65, 2.59, 11.32], [0.04, 8.31, 11.32], [3.65, 5.77, 11.32], [5.44, 3.21, 11.32], [3.66, 0.69, 11.32], [2.74, 5.14, 12.9], [0.91, 2.58, 12.9], [2.75, 0.02, 12.9], [0.92, 7.72, 12.9], [2.78, 3.17, 12.9], [0.91, 0.64, 12.9], [2.7, 8.34, 12.9], [0.92, 5.83, 12.9], [5.48, 10.27, 14.48], [3.65, 7.72, 14.48], [0.01, 5.16, 14.48], [3.65, 2.59, 14.48], [0.04, 8.31, 14.48], [3.65, 5.77, 14.48], [5.44, 3.21, 14.48], [3.66, 0.69, 14.48], [2.74, 5.14, 16.07], [0.91, 2.58, 16.07], [2.75, 0.02, 16.07], [0.92, 7.72, 16.07], [2.78, 3.17, 16.07], [0.91, 0.64, 16.07], [2.7, 8.34, 16.07], [0.92, 5.83, 16.07], [5.48, 10.27, 17.65], [3.65, 7.72, 17.65], [0.01, 5.16, 17.65], [3.65, 2.59, 17.65], [0.04, 8.31, 17.65], [3.65, 5.77, 17.65], [5.44, 3.21, 17.65], [3.66, 0.69, 17.65], [2.74, 5.14, 19.23], [0.92, 2.58, 19.22], [2.75, 0.02, 19.22], [0.92, 7.72, 19.21], [2.78, 3.18, 19.23], [0.92, 0.64, 19.22], [2.71, 8.34, 19.23], [0.92, 5.82, 19.22], [0.0, 10.27, 20.79], [3.66, 7.73, 20.8], [0.01, 5.15, 20.79], [3.66, 2.59, 20.8], [0.04, 8.32, 20.77], [3.65, 5.78, 20.81], [5.44, 3.21, 20.78], [3.66, 0.69, 20.81], [2.73, 5.14, 22.38], [0.9, 2.59, 22.37], [2.74, 0.02, 22.38], [0.9, 7.73, 22.35], [2.77, 3.18, 22.39], [0.91, 0.65, 22.36], [2.69, 8.34, 22.39], [0.92, 5.83, 22.36], [0.04, 10.26, 23.95], [3.69, 7.75, 23.94], [0.04, 5.12, 23.95], [3.69, 2.62, 23.94], [5.48, 8.35, 23.84], [3.65, 5.78, 24.01], [5.42, 3.21, 23.89], [3.65, 0.69, 24.01], [3.69, 5.68, 43.86], [5.26, 5.07, 43.42], [3.69, 7.69, 43.7], [0.11, 3.32, 43.58], [0.81, 5.89, 42.17], [2.71, 5.19, 42.12], [0.87, 7.74, 42.06], [2.65, 3.1, 41.95], [5.39, 3.11, 40.53], [3.6, 7.72, 40.42], [5.47, 5.2, 40.36], [3.52, 5.87, 40.3], [2.88, 3.3, 38.88], [0.92, 7.76, 38.77], [2.8, 5.15, 38.75], [1.0, 5.67, 38.64], [3.74, 5.67, 37.22], [0.06, 5.15, 37.11], [3.66, 7.76, 37.09], [0.14, 3.3, 36.99], [0.79, 5.86, 35.57], [2.74, 5.19, 35.46], [0.86, 7.72, 35.44], [2.64, 3.09, 35.32], [5.38, 3.09, 33.92], [3.59, 7.72, 33.8], [0.0, 5.19, 33.78], [3.53, 5.87, 33.67], [2.88, 3.3, 32.25], [0.92, 7.76, 32.15], [2.8, 5.15, 32.13], [1.0, 5.67, 32.02], [3.74, 5.67, 30.6], [0.06, 5.15, 30.49], [3.66, 7.76, 30.47], [0.14, 3.3, 30.37], [0.8, 5.87, 28.97], [2.74, 5.2, 28.84], [0.86, 7.72, 28.83], [2.64, 3.11, 28.68], [5.38, 3.11, 27.33], [3.61, 7.71, 27.19], [0.0, 5.19, 27.19], [3.54, 5.87, 27.06], [2.91, 3.29, 25.58], [0.9, 7.75, 25.56], [2.74, 5.18, 25.55], [1.01, 5.67, 25.5], [3.69, 0.55, 43.86], [5.26, 10.21, 43.42], [3.69, 2.55, 43.7], [0.11, 8.45, 43.58], [0.81, 0.75, 42.17], [2.7, 0.05, 42.12], [0.87, 2.6, 42.06], [2.66, 8.23, 41.95], [5.39, 8.24, 40.53], [3.6, 2.58, 40.42], [5.47, 0.06, 40.36], [3.52, 0.73, 40.3], [2.88, 8.44, 38.88], [0.92, 2.63, 38.77], [2.8, 0.02, 38.75], [1.0, 0.53, 38.64], [3.74, 0.53, 37.22], [0.06, 0.02, 37.11], [3.66, 2.63, 37.09], [0.14, 8.44, 36.99], [0.79, 0.73, 35.57], [2.74, 0.05, 35.46], [0.86, 2.58, 35.44], [2.64, 8.23, 35.32], [5.38, 8.23, 33.92], [3.59, 2.58, 33.8], [0.0, 0.05, 33.78], [3.53, 0.73, 33.67], [2.88, 8.44, 32.25], [0.92, 2.63, 32.15], [2.8, 0.02, 32.13], [1.0, 0.53, 32.02], [3.74, 0.53, 30.6], [0.06, 0.02, 30.49], [3.66, 2.63, 30.47], [0.14, 8.44, 30.37], [0.79, 0.74, 28.97], [2.74, 0.06, 28.84], [0.86, 2.58, 28.83], [2.65, 8.24, 28.69], [5.38, 8.24, 27.33], [3.61, 2.58, 27.18], [5.47, 0.05, 27.19], [3.54, 0.73, 27.06], [2.89, 8.44, 25.62], [0.9, 2.61, 25.57], [2.75, 0.06, 25.54], [1.0, 0.54, 25.5]], "relaxed_positions_A": [[2.54, 5.03, 6.79], [1.08, 2.45, 6.81], [2.56, 10.17, 6.79], [1.09, 7.61, 6.82], [2.76, 3.22, 6.65], [0.88, 0.65, 6.54], [2.71, 8.36, 6.6], [0.9, 5.85, 6.58], [5.45, 0.0, 8.11], [3.67, 7.72, 8.12], [5.46, 5.15, 8.11], [3.66, 2.59, 8.14], [0.04, 8.32, 8.17], [3.65, 5.78, 8.15], [5.44, 3.2, 8.16], [3.65, 0.69, 8.15], [2.73, 5.14, 9.76], [0.92, 2.58, 9.77], [2.74, 0.01, 9.77], [0.92, 7.72, 9.77], [2.78, 3.17, 9.75], [0.9, 0.63, 9.73], [2.71, 8.34, 9.74], [0.91, 5.81, 9.73], [5.48, 10.27, 11.32], [3.65, 7.72, 11.32], [0.01, 5.16, 11.32], [3.65, 2.59, 11.32], [0.04, 8.31, 11.32], [3.65, 5.77, 11.32], [5.44, 3.21, 11.32], [3.66, 0.69, 11.32], [2.74, 5.14, 12.9], [0.91, 2.58, 12.9], [2.75, 0.02, 12.9], [0.92, 7.72, 12.9], [2.78, 3.17, 12.9], [0.91, 0.64, 12.9], [2.7, 8.34, 12.9], [0.92, 5.83, 12.9], [5.48, 10.27, 14.48], [3.65, 7.72, 14.48], [0.01, 5.16, 14.48], [3.65, 2.59, 14.48], [0.04, 8.31, 14.48], [3.65, 5.77, 14.48], [5.44, 3.21, 14.48], [3.66, 0.69, 14.48], [2.74, 5.14, 16.07], [0.91, 2.58, 16.07], [2.75, 0.02, 16.07], [0.92, 7.72, 16.07], [2.78, 3.17, 16.07], [0.91, 0.64, 16.07], [2.7, 8.34, 16.07], [0.92, 5.83, 16.07], [5.48, 10.27, 17.65], [3.65, 7.72, 17.65], [0.01, 5.16, 17.65], [3.65, 2.59, 17.65], [0.04, 8.31, 17.65], [3.65, 5.77, 17.65], [5.44, 3.21, 17.65], [3.66, 0.69, 17.65], [2.74, 5.14, 19.23], [0.92, 2.58, 19.22], [2.75, 0.02, 19.23], [0.92, 7.72, 19.21], [2.78, 3.18, 19.23], [0.92, 0.64, 19.22], [2.71, 8.34, 19.23], [0.92, 5.82, 19.22], [0.0, 10.27, 20.79], [3.66, 7.72, 20.81], [0.01, 5.15, 20.79], [3.65, 2.59, 20.8], [0.04, 8.31, 20.77], [3.65, 5.78, 20.82], [5.44, 3.21, 20.78], [3.66, 0.69, 20.82], [2.73, 5.14, 22.38], [0.9, 2.58, 22.37], [2.74, 0.02, 22.38], [0.9, 7.73, 22.36], [2.77, 3.18, 22.39], [0.91, 0.65, 22.36], [2.69, 8.35, 22.39], [0.92, 5.83, 22.36], [0.04, 10.26, 23.95], [3.69, 7.74, 23.95], [0.04, 5.12, 23.95], [3.69, 2.61, 23.95], [5.47, 8.34, 23.85], [3.65, 5.78, 24.01], [5.42, 3.21, 23.89], [3.65, 0.69, 24.01], [3.69, 5.68, 43.88], [5.26, 5.07, 43.44], [3.68, 7.69, 43.72], [0.1, 3.32, 43.6], [0.81, 5.89, 42.19], [2.7, 5.19, 42.14], [0.87, 7.74, 42.08], [2.65, 3.1, 41.97], [5.38, 3.11, 40.56], [3.59, 7.72, 40.44], [5.46, 5.2, 40.39], [3.51, 5.87, 40.32], [2.88, 3.31, 38.9], [0.92, 7.77, 38.8], [2.79, 5.16, 38.77], [1.0, 5.67, 38.66], [3.74, 5.67, 37.24], [0.05, 5.16, 37.13], [3.66, 7.77, 37.11], [0.14, 3.3, 37.01], [0.79, 5.87, 35.59], [2.73, 5.19, 35.48], [0.85, 7.72, 35.46], [2.64, 3.1, 35.34], [5.38, 3.1, 33.94], [3.59, 7.72, 33.82], [-0.0, 5.19, 33.81], [3.53, 5.87, 33.69], [2.88, 3.31, 32.28], [0.92, 7.77, 32.17], [2.79, 5.16, 32.15], [1.0, 5.67, 32.04], [3.74, 5.67, 30.62], [0.05, 5.16, 30.51], [3.66, 7.77, 30.49], [0.14, 3.3, 30.39], [0.79, 5.87, 28.98], [2.74, 5.2, 28.85], [0.86, 7.72, 28.85], [2.65, 3.11, 28.69], [5.38, 3.11, 27.34], [3.61, 7.71, 27.19], [0.0, 5.19, 27.2], [3.54, 5.86, 27.07], [2.91, 3.28, 25.58], [0.9, 7.75, 25.56], [2.75, 5.18, 25.55], [1.01, 5.68, 25.51], [3.69, 0.55, 43.88], [5.26, 10.21, 43.44], [3.68, 2.55, 43.72], [0.1, 8.46, 43.6], [0.8, 0.75, 42.19], [2.7, 0.05, 42.14], [0.87, 2.61, 42.08], [2.65, 8.24, 41.97], [5.38, 8.25, 40.56], [3.59, 2.58, 40.44], [5.46, 0.06, 40.39], [3.51, 0.73, 40.32], [2.88, 8.44, 38.9], [0.92, 2.63, 38.8], [2.79, 0.02, 38.77], [1.0, 0.54, 38.66], [3.74, 0.54, 37.24], [0.05, 0.02, 37.13], [3.66, 2.63, 37.11], [0.14, 8.44, 37.01], [0.79, 0.73, 35.59], [2.73, 0.06, 35.48], [0.85, 2.58, 35.46], [2.64, 8.23, 35.34], [5.38, 8.23, 33.94], [3.59, 2.58, 33.82], [-0.0, 0.06, 33.81], [3.53, 0.73, 33.69], [2.88, 8.44, 32.28], [0.92, 2.63, 32.17], [2.79, 0.02, 32.15], [1.0, 0.54, 32.04], [3.74, 0.54, 30.62], [0.05, 0.02, 30.51], [3.66, 2.63, 30.49], [0.14, 8.44, 30.39], [0.79, 0.73, 28.98], [2.74, 0.06, 28.85], [0.86, 2.58, 28.85], [2.65, 8.25, 28.7], [5.38, 8.25, 27.34], [3.61, 2.58, 27.18], [5.48, 0.05, 27.2], [3.54, 0.73, 27.07], [2.89, 8.44, 25.62], [0.9, 2.61, 25.57], [2.75, 0.05, 25.55], [1.0, 0.55, 25.51]], "largest_force_eV_per_A": 0.012}, "run_times": ["structure search with the learned potential PET-MAD and D3 (192 atoms): 489 s on 16 vCPUs (Intel Xeon).", "r²SCAN+rVV10 potentials and edges of a bulk crystal in our DFT code, 2 runs (8 to 16 atoms): 8 to 9 s each on 16 vCPUs (AMD EPYC, Intel Xeon).", "HSE06 band edges of a bulk crystal in our DFT code, 2 runs (8 to 16 atoms): 14 s each on 16 vCPUs (AMD EPYC, Intel Xeon).", "r²SCAN+rVV10 relaxation of a slab in our DFT code, 5 runs (96 to 192 atoms): 53 to 263 s each on 16 vCPUs (AMD EPYC).", "r²SCAN+rVV10 single point of a slab in our DFT code, 5 runs (96 to 192 atoms): 23 to 145 s each on 16 vCPUs (AMD EPYC)."]}